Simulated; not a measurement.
{"series": "Adsorption of compounds of Ti on hydroxylated monoclinic HfO₂(-111), with 2.3 terminal OH and 2.3 bridging OH per nm²", "what_changes": "the ligands", "about": "These values are gathered from the members' own records, and the series may have further members that aren't given here. A pair of members is compared in the methods that have both. The methods disagree on it if two put it in opposite orders, each by more than any stated margin, and it's otherwise too close to tell if one is within that margin. Signs are counted likewise. A percentage is null where the mean size is within the margin. Agreement between methods doesn't show that they're right.", "quantities": [{"quantity": "adsorption energy, in eV", "methods_and_checks": ["Plane-wave PAW DFT, with one adsorbate in a periodic slab's cell. A learned potential proposed the poses, r²SCAN+rVV10 relaxed the best, and the other functionals took its lowest structure, which they relaxed again on metals and left as it was elsewhere, so another form may be lower in them. Each value is for the lowest structure found in which the adsorbate stays whole, counted from the clean slab and the free adsorbate, and is negative for binding. A member that reacted in every start, or in effect in its lowest structure, is missing. Reactions weren't searched for and no barrier was calculated, so a member with no remark on a lower product may be only metastable too. Members can also differ in their cell, as each one's coverage shows, and unlike surfaces in their slab's thickness and in how fully they're ended."], "members": [{"member": "TiF4", "note": "0.8 per nm²; Ti bonded to the surface's O at 2.00 Å, hydrogen-bonded; its class is unchecked against measurements; its own record has a doubt", "r²SCAN+rVV10": -3.02, "rev-vdW-DF2": -2.35, "RPBE-D3": -1.84, "HSE06-D3": -2.92, "ωB97M-V": -2.96}, {"member": "TiCl4", "note": "0.8 per nm²; Ti bonded to the surface's O at 1.75 Å, hydrogen-bonded, with 1 O–H bond of the slab opened; its class is unchecked against measurements", "r²SCAN+rVV10": -2.45, "rev-vdW-DF2": -1.99, "RPBE-D3": -1.87, "HSE06-D3": -2.73, "ωB97M-V": -2.6}, {"member": "TiI4", "note": "0.8 per nm²; Ti bonded to the surface's O at 1.74 Å, with 1 O–H bond of the slab opened; its class is unchecked against measurements", "r²SCAN+rVV10": -2.54, "rev-vdW-DF2": -2.02, "RPBE-D3": -2.04, "HSE06-D3": -3.23, "ωB97M-V": -2.92}, {"member": "Ti(OMe)4", "note": "0.8 per nm²; Ti bonded to the surface's O at 1.93 Å, with 1 Hf–O bond of the slab opened; counted from the monomer, though its vapour can be largely dimers; its class is unchecked against measurements", "r²SCAN+rVV10": -3.87, "rev-vdW-DF2": -3.18, "RPBE-D3": -2.78, "HSE06-D3": -3.88, "ωB97M-V": -3.92}, {"member": "Ti(OiPr)4", "note": "0.6 per nm²; O bonded to the surface's Hf at 2.14 Å; its class is unchecked against measurements", "r²SCAN+rVV10": -3.49, "rev-vdW-DF2": -2.77, "RPBE-D3": -2.56, "HSE06-D3": -3.55, "ωB97M-V": -3.67}], "agreement": {"margin": 0.05, "all methods": {"on_each_member's_sign": {"agree": 5, "disagree": 0}, "on_each_pair's_order": {"agree": 7, "disagree": 1, "too_close_to_tell": 2}}, "rev-vdW-DF2 against r²SCAN+rVV10": {"on_each_member's_sign": {"agree": 5, "disagree": 0}, "on_each_pair's_order": {"agree": 9, "disagree": 0, "too_close_to_tell": 1}, "mean_difference": 0.612, "mean_absolute_difference_as_percent_of_the_mean_size": 19.9, "mean_absolute_difference_in_changes_between_members_as_percent_of_their_mean_size": 18.2}, "RPBE-D3 against r²SCAN+rVV10": {"on_each_member's_sign": {"agree": 5, "disagree": 0}, "on_each_pair's_order": {"agree": 8, "disagree": 1, "too_close_to_tell": 1}, "mean_difference": 0.856, "mean_absolute_difference_as_percent_of_the_mean_size": 27.8, "mean_absolute_difference_in_changes_between_members_as_percent_of_their_mean_size": 49.3}, "HSE06-D3 against r²SCAN+rVV10": {"on_each_member's_sign": {"agree": 5, "disagree": 0}, "on_each_pair's_order": {"agree": 9, "disagree": 1}, "mean_difference": -0.188, "mean_absolute_difference_as_percent_of_the_mean_size": 7.4, "mean_absolute_difference_in_changes_between_members_as_percent_of_their_mean_size": 48.8}, "ωB97M-V against r²SCAN+rVV10": {"on_each_member's_sign": {"agree": 5, "disagree": 0}, "on_each_pair's_order": {"agree": 9, "disagree": 0, "too_close_to_tell": 1}, "mean_difference": -0.14, "mean_absolute_difference_as_percent_of_the_mean_size": 5.3, "mean_absolute_difference_in_changes_between_members_as_percent_of_their_mean_size": 26.6}}}]}